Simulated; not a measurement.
{"property": "cleavage with guests", "host": "Cu", "host_structure": "fcc", "plane": "(1 1 1)", "guest": "In on Cu sites", "coverage": "18.09 per nm², which is 1 in 1 of the plane's own cells", "series": ["The cleavage of fcc Cu on (1 1 1), with guests on Cu sites, 1 in 1 cell", "The cleavage of fcc Cu on (1 1 1), with In on Cu sites"], "definition": "The guests lie in an ordered sheet at the cut. The work of separation is the energy to part the crystal at a cut, per unit area, and so is the sum of the two new faces' energies. The rigid one moves the two sides apart with no atom relaxed, and the traction is its slope with the opening. The relaxed work's change for each guest is the guest's energy on the new face less that in the crystal, which is the segregation energy in Rice and Wang's theory of embrittlement. A negative one weakens the crystal. The number of guests is fixed, as in a fast fracture, and every cell is neutral. The relaxed work takes them from their lowest form in the crystal to their lowest on a face, and the rigid one parts the crystal as it has relaxed around them. The rigid values are those of one cut. The cut one layer further along, or one that leaves the guests on the other half, can be weaker. Other defects of the same atoms in the crystal, such as an interstitial guest beside a vacancy, weren't searched, and may be lower. The z axis is the plane's normal, so a slab's upper face is (1 1 1).", "method": "r²SCAN in VASP 6.6.1 (a patched build), on 7 sites that are 14.4 Å thick, in a cell of 2.53 × 2.53 Å at 60°, with about 12.5 Å of vacuum once they're apart. The learned potential PET-MAD ranked the plane's cuts, of which r²SCAN's lowest was taken, and searched the clean faces for a reconstruction in this cell. It then relaxed the guest from the faces' outermost Cu sites, and from each sort of Cu site in the crystal, in 22 relaxations. r²SCAN relaxed the lowest forms, and every value and structure here is DFT's. In the crystal the plane's lattice and the cell's lean were held, and its height relaxed on the coarser mesh, so the traction at no opening isn't quite zero. The guest was given no moment of its own in its relaxations. Proposed forms in which a layer peels off, or a whole dense plane of a clean face slides onto other sites, were left out, since in a metastable crystal they begin another phase. The slab's middle, with 1 of its atoms, was held as in the crystal. The rest was relaxed on 144 k-points, and the energy is on 432 k-points, with Methfessel–Paxton smearing of 0.3 eV and, where its faces differ, a dipole correction. A relaxation had that only if the slab has a gap and its two vacuum levels differ by over 1 eV. The closed cell has the same points in the plane, and its cut was opened by lengthening its third vector, with fewer points along that as it opens, which can move the curve's tail by up to 3% of the work. All values are from plane waves to 600 eV and the PAW datasets Cu_GW and In_d_GW. Stresses were corrected for the basis's Pulay stress. The clean cells were run without spin. PBEsol, RPBE and r²SCAN+rVV10 repeated the key energies, and the traction at r²SCAN's peak, as single points on its structures, strained to their own lattices, but for r²SCAN+rVV10, which is on r²SCAN's. The other functionals had the starting moments of r²SCAN's magnetic states, and tried no others. Bader's charges are from critic2. Neighbours are listed out to 3.08 Å, or to 1.22 times the nearest one's distance if that is more, and gaps are those on the k-mesh. There is no spin–orbit coupling, zero-point motion or temperature.", "known_errors": "On the cases calculated so far, the main method missed its check against published measurements, most of them taken from abstracts or at second hand: against solutes' measured enthalpies of segregation to elements' surfaces, the sign was right in 63 of 69. The size was off by 85% (0.33 eV) at the median of 30, and typically 1.7 times the measured one, and the order was right in 87% of the pairs whose measurements differ by over 30%. In a few tests, a finer k-mesh, a thicker slab or single points in a second code, our DFT code, moved a guest's change in the relaxed work by about 0.01 eV, or under 1% of its cell's work. A harder search of 9 random cases moved none by over 0.01 eV. Those forms are included, but a face, or a guest on a site, may have a lower one too. The changes in the rigid work and the traction depend far more on the guest's form, and on how it lies to the cut: with N in AlN, two equally low forms give the first as 0.0 and −1.0 eV. ", "change_in_the_relaxed_work_eV_per_guest": {"r2SCAN": -0.68, "PBEsol": -0.65, "RPBE": -0.53, "r2SCAN+rVV10": -0.7}, "agreement_on_that_change": "The methods agree on the sign. They span 0.17 eV, or 27% of their mean size.", "change_in_the_relaxed_work_percent": {"r2SCAN": -62.9, "PBEsol": -57.9, "RPBE": -65.7, "r2SCAN+rVV10": -54.2}, "change_in_the_rigid_work_eV_per_guest": {"r2SCAN": -0.68, "PBEsol": -0.64, "RPBE": -0.53, "r2SCAN+rVV10": -0.69}, "change_in_the_peak_traction_percent": {"r2SCAN": -67.0, "PBEsol": -60.9, "RPBE": -63.7, "r2SCAN+rVV10": -62.3}, "agreement_on_the_traction's_change": "The methods agree on the sign. They span 6.1 percentage points, or 10% of their mean size.", "relaxed_work_of_separation_J_per_m2": {"with_guests": {"r2SCAN": 1.167, "PBEsol": 1.383, "RPBE": 0.763, "r2SCAN+rVV10": 1.708}, "clean": {"r2SCAN": 3.14, "PBEsol": 3.29, "RPBE": 2.23, "r2SCAN+rVV10": 3.73}}, "peak_traction_GPa": {"with_guests": {"r2SCAN": 7.33, "PBEsol": 9.26, "RPBE": 6.28, "r2SCAN+rVV10": 9.07}, "clean": {"r2SCAN": 22.2, "PBEsol": 23.7, "RPBE": 17.3, "r2SCAN+rVV10": 24.0}}, "cut": {"bonds_broken_in_the_cell": "3 Cu–Cu of 2.53 Å", "outermost_atoms": "1 Cu on both faces", "gap_between_its_atomic_planes_ang": 2.06}, "perfect_crystal_r2SCAN": {"space_group": "Fm-3m (225)", "conventional_cell_to_which_the_indices_refer": {"a_ang": 3.573}, "atoms": [{"element": "Cu", "neighbours_ang": "12 Cu at 2.527", "bader_charge_e": 0.0}]}, "guest_in_the_crystal_r2SCAN": {"distance_from_the_cut's_middle_ang": 1.28, "neighbours_ang": "6 In at 2.527, 6 Cu at 2.951", "bader_charge_e": 0.15, "expansion_along_the_normal_ang": 0.99, "starts_on_the_coarser_mesh": [{"start": "one of the search's", "ended": "as the one given"}], "structure": {"cell_ang": [[2.527, 0.0, 0.0], [1.263, 2.188, 0.0], [-1.263, 0.729, 15.428]], "atoms_ang": ["Cu 1.263 0.729 1.463", "Cu 2.527 1.459 3.519", "Cu 3.790 2.188 5.578", "Cu 5.053 2.918 7.646", "Cu 6.317 3.647 9.705", "Cu 7.580 4.376 11.761", "In 8.844 5.106 14.326"]}}, "guest_on_a_face_r2SCAN": {"face": "upper", "height_over_the_host's_outermost_atom_ang": 2.48, "neighbours_ang": "6 In at 2.527, 3 Cu at 2.876", "bader_charge_e": 0.09, "work_function_eV": {"upper_face": 3.15, "lower_face": 4.85}, "starts_on_the_coarser_mesh": [{"start": "one of the search's", "ended": "as the one given"}], "structure": {"cell_ang": [[2.527, 0.0, 0.0], [1.263, 2.188, 0.0], [0.0, 0.0, 24.9]], "atoms_ang": ["Cu 1.261 0.728 6.285", "Cu 2.524 1.458 8.331", "Cu 3.787 2.187 10.380", "Cu 5.051 2.916 12.439", "Cu 6.314 3.646 14.493", "Cu 7.577 4.375 16.557", "In 8.841 5.105 19.035"]}}, "clean_slab_r2SCAN": {"work_function_eV": 4.84, "largest_move_from_the_crystal's_sites_ang": 0.03}, "rigid_opening_with_guests_r2SCAN": {"columns": ["opening_ang", "energy_J_per_m2", "traction_GPa"], "rows": ["0 | 0.0 | 0.09", "0.25 | 0.101 | 6.77", "0.38 | 0.193 | 7.33", "0.45 | 0.244 | 7.21", "0.65 | 0.378 | 6.33", "0.9 | 0.522 | 5.14", "1.4 | 0.742 | 3.76", "2.2 | 0.965 | 1.99", "apart | 1.19 | –"]}, "rigid_opening_clean_r2SCAN": {"columns": ["opening_ang", "energy_J_per_m2", "traction_GPa"], "rows": ["0 | 0.0 | -0.08", "0.25 | 0.274 | 18.6", "0.45 | 0.696 | 22.2", "0.65 | 1.135 | 21.2", "0.9 | 1.623 | 17.7", "1.4 | 2.32 | 10.6", "2.2 | 2.868 | 4.16", "apart | 3.149 | –"]}, "run_times": ["r²SCAN relaxation of the crystal, in VASP (1 atoms): 227 s on 16 vCPUs (AMD EPYC).", "a search of cuts and their faces on the learned potential PET-MAD (7 atoms): 66 s on 16 vCPUs (Intel Xeon).", "r²SCAN relaxation of a slab, in VASP, 3 runs (7 atoms): 52 to 117 s each on 16 vCPUs (AMD EPYC).", "r²SCAN relaxation of a slab, from a shake, in VASP, 2 runs (7 atoms): 236 to 262 s each on 16 vCPUs (AMD EPYC).", "a search of faces in a wider cell on the learned potential PET-MAD (7 atoms): 79 s on 16 vCPUs (AMD EPYC).", "a search of a guest's sites on the learned potential PET-MAD (7 atoms): 87 s on 16 vCPUs (AMD EPYC).", "r²SCAN single point of the closed cell, in VASP, 3 runs (7 atoms): 65 to 227 s each on 16 vCPUs (AMD EPYC).", "r²SCAN single point of a slab, in VASP, 4 runs (7 atoms): 76 to 138 s each on 16 vCPUs (AMD EPYC, Intel Xeon).", "r²SCAN single point of a partly opened cut, in VASP, 13 runs (7 atoms): 84 to 186 s each on 16 vCPUs (AMD EPYC, Intel Xeon).", "PBEsol relaxation of the crystal, in VASP (1 atoms): 38 s on 16 vCPUs (AMD EPYC).", "PBEsol single point of the closed cell, in VASP, 2 runs (7 atoms): 56 to 104 s each on 16 vCPUs (AMD EPYC, Intel Xeon).", "PBEsol single point of a slab, in VASP, 4 runs (7 atoms): 40 to 62 s each on 16 vCPUs (AMD EPYC, Intel Xeon).", "PBEsol single point of a partly opened cut, in VASP, 2 runs (7 atoms): 58 to 69 s each on 16 vCPUs (AMD EPYC, Intel Xeon).", "RPBE relaxation of the crystal, in VASP (1 atoms): 43 s on 16 vCPUs (AMD EPYC).", "RPBE single point of the closed cell, in VASP, 2 runs (7 atoms): 71 to 90 s each on 16 vCPUs (AMD EPYC).", "RPBE single point of a slab, in VASP, 4 runs (7 atoms): 57 to 84 s each on 16 vCPUs (AMD EPYC).", "RPBE single point of a partly opened cut, in VASP, 2 runs (7 atoms): 46 to 54 s each on 16 vCPUs (Intel Xeon).", "r²SCAN+rVV10 single point of the closed cell, in VASP, 2 runs (7 atoms): 186 to 271 s each on 16 vCPUs (AMD EPYC).", "r²SCAN+rVV10 single point of a slab, in VASP, 4 runs (7 atoms): 123 to 207 s each on 16 vCPUs (AMD EPYC, Intel Xeon).", "r²SCAN+rVV10 single point of a partly opened cut, in VASP, 2 runs (7 atoms): 130 to 176 s each on 16 vCPUs (AMD EPYC).", "r²SCAN relaxation of the crystal with its guest, in VASP (7 atoms): 362 s on 16 vCPUs (Intel Xeon)."]}